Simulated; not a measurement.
{"material": "Pnma Ni₂Si(001) on Pnma K₂SO₄(010)", "family": "metals on semiconductors and insulators", "design": {"substrate": "K2SO4", "film": "Ni2Si", "fit": 1}, "method": "One abrupt interface between two stoichiometric slabs in vacuum, at 0 K, with the film strained to the substrate. Indices are on the axes of each space group's standard setting. Each crystal was relaxed beforehand in r²SCAN+rVV10 in VASP. The learned potential PET-MAD ranked its faces and endings, and with D3 chose the arrangement, and but for magnetic metals and some other magnets set the film's thinning and inner displacements and each slab's far face, which DFT holds as they are. r²SCAN+rVV10 in our DFT code (PAW, 480 eV, dipole correction) relaxed up to 6 Å on each side of the interface, and the same atoms of each slab alone, for up to three pairs of endings. The values are those of the pair with the highest work of separation less the cost of its two cuts, which is the potential's less what the bare slabs gain in DFT. Band edges are those of the unstrained bulk crystals in HSE06, plus any spin–orbit shift from r²SCAN in VASP, lined up by the atoms' potentials in each slab's middle, and followed to the interface along any field there.", "check_against_measurements": {"summary": "The barriers were compared with published measurements on 249 pairs, whatever face was measured and with a pair's two barriers related by its measured gap, and were 0.45 eV off for electrons and 0.53 for holes (root mean square), with the largest misses on wide gaps. Their differences between two substrates under one metal beat predicting none, though for electrons only narrowly without the gaps of over 5 eV, but those between two metals on one substrate didn't: they were 0.44 eV off against 0.38, though 70% of those measured at 0.2 eV or more had the right sign. The works were compared with those of 62 pairs, mostly from liquid drops on ceramics or glass and then raised by 28% (the median by which the solid metals' calculated surface energies exceed their liquids' measured surface tensions), and were 0.76 J/m² too high on average, most of all on nitrides, SiC and diamond, and their differences were worse than predicting none (1.04 against 0.54 J/m²). The dipole is unchecked. Where two metals' barriers were calculated to differ by 0.65 eV or more, the measured difference was typically a third of that, so a ranking of metals is the calculation's, and may not hold in real contacts. The 25 electron barriers that were calculated at 0.6 eV or less, with 1.5 eV or more for holes, were 0.5 eV too low on average. About a fifth of the library was added after this comparison: most of its magnets, ordered alloys and semimetals, every crystal of over 24 atoms, and those with Pr, Nd or a noble gas. Eleven electron barriers with those metals, seven of them Cr's, were then 0.77 eV off, or 0.43 without Cr on BN, which was 2.2 eV too low. Three more were stopped unfinished.", "properties": {"electron barrier": {"bar": "missed, with an error in a change of substrate of 0.63 eV, against a bar of 0.40 and 1.31 for predicting no change", "least_change_taken_as_resolved": "0.65 eV"}, "hole barrier": {"bar": "missed, with an error in a change of substrate of 0.80 eV, against a bar of 0.40 and 1.71 for predicting no change", "least_change_taken_as_resolved": "0.8 eV"}}, "failed": {"a barrier's change between two metals on one substrate": "an error of 0.44 eV, against a bar of 0.40 and 0.38 for predicting no change", "work of separation": "an error in a change of 1.04 J/m², against a bar of 0.45 and 0.54 for predicting no change"}}, "known_limit": "Against measurements of liquid metals on crystals with a gap, this method's works of separation did worse than predicting no change. They are those of ideal, clean faces, and can be many times the measured ones, above all on diamond, SiC and nitrides.", "warnings": ["Only those faces of K₂SO₄ that have small cells were tried, so it may have one of lower energy.", "Nothing tests how far the two crystals would react in time, or whether this interface could be grown. Other faces, endings or oxygen contents can give very different values."], "substrate": {"formula": "K2SO4", "space_group": "Pnma", "lattice_lengths_A": [7.375, 5.676, 9.922], "face": "(010)", "cells_in_the_ending": 1, "outer_planes_before_relaxing": "O₂, K₄S₂O₄ at 1.2 Å, O₂ at 2.4 Å, O₂ at 2.8 Å", "on_the_relaxed_bare_face": "each element's outermost atom lies at a depth of 0.0 Å for O, 1.0 Å for K and 1.2 Å for S", "hse06_gap_eV": 7.58, "r2scan_rvv10_gap_without_spin_orbit_coupling_eV": 6.41, "spin_orbit_coupling_included": false, "bare_ionisation_energy_eV": 7.56, "bare_electron_affinity_eV": -0.02}, "film": {"formula": "Ni2Si", "space_group": "Pnma", "lattice_lengths_A": [4.913, 3.698, 6.996], "face": "(001)", "cells_in_the_ending": 1, "outer_planes_before_relaxing": "Ni, Si at 0.6 Å, Ni at 1.0 Å, Ni at 1.9 Å", "on_the_relaxed_bare_face": "each element's outermost atom lies at a depth of 0.0 Å for Ni and 0.4 Å for Si", "note": "The lattice lengths are the unstrained crystal's, and the bare levels the strained film's.", "bare_work_function_eV": 4.76}, "fit": "4 cells of Ni₂Si(001) on 1 of K₂SO₄(010), with [010] along [100], in 73.2 Å² and 194 atoms; the film is strained by +1.0% and −0.3% in the plane and +0.1% along its normal", "values": {"electron_barrier_eV": 2.82, "hole_barrier_eV": 4.76, "work_of_separation_J_per_m2": 0.67, "shortest_distance_across_A": 2.05, "interface_dipole_eV": 1.96}, "standard_errors": {}, "definitions": {"electron_barrier_eV": "The substrate's conduction edge less the Fermi level.", "hole_barrier_eV": "The Fermi level less the substrate's valence edge.", "work_of_separation_J_per_m2": "The energy to part the interface into two relaxed slabs, with the film still strained.", "shortest_distance_across_A": "The shortest distance between an atom of the substrate and one of the film.", "interface_dipole_eV": "How far joining raises the film's levels against the substrate's, from where a common vacuum level puts them."}, "search": ["the learned potential PET-MAD, with D3's dispersion, relaxed 30 placings of 3 pairs of endings, and has a work of separation of 0.89 J/m² for this one", "K₂SO₄ ends, before relaxing and in one cell of its face, in O₂, K₄S₂O₄ at 1.2 Å, O₂ at 2.4 Å, O₂ at 2.8 Å", "Ni₂Si ends, before relaxing and in one cell of its face, in Ni, Si at 0.6 Å, Ni at 1.0 Å, Ni at 1.9 Å"], "other_endings": ["in the same DFT with Ni₂Si ending in Si, Ni at 0.4 Å, Ni at 1.2 Å, Si at 1.6 Å, which ranks 0.06 J/m² behind: electron barrier 3.17 eV, hole barrier 4.41 eV, dipole +1.82 eV and work of separation 0.66 J/m², with a bare work function of 4.98 eV for Ni₂Si and Si–O nearest across (its joined cell's furthest atom, of Ni, moved 0.31 Å)", "in the same DFT with Ni₂Si ending in Ni, Si at 0.4 Å, Ni at 1.0 Å, Ni at 1.6 Å, which ranks 0.08 J/m² behind: electron barrier 3.08 eV, hole barrier 4.50 eV, dipole +1.50 eV and work of separation 0.60 J/m², with a bare work function of 4.56 eV for Ni₂Si and Si–O nearest across (its joined cell's furthest atom, of O, moved 0.54 Å)"], "bonding": "shortest distance across 2.05 Å (Ni–O, the film's atom first); contacts within 1.17 times their covalent radii and 0.7 Å of both atoms' shortest: Ni–O 5.5 per nm² at 2.05–2.14 Å, Si–K 5.5 per nm² at 3.35–3.66 Å, Ni–K 2.7 per nm² at 3.40–3.80 Å", "structure": {"cell_A": [[7.375, 0.0, 0.0], [0.0, 9.922, 0.0], [0.0, 0.0, 48.0]], "symbols": "O O K K K K S S O O O O O O O O K K K K S S O O O O O O O O K K K K S S O O O O O O O O K K K K S S O O O O O O O O K K K K S S O O O O O O O O K K K K S S O O O O O O O O K K K K S S O O O O O O Ni Si Ni Ni Si Ni Ni Si Ni Ni Si Ni Ni Si Ni Ni Si Ni Ni Si Ni Ni Si Ni Ni Si Ni Ni Si Ni Ni Si Ni Ni Si Ni Ni Si Ni Ni Si Ni Ni Si Ni Ni Si Ni Ni Si Ni Ni Si Ni Ni Si Ni Ni Si Ni Ni Si Ni Ni Si Ni Ni Si Ni Ni Si Ni Ni Si Ni Ni Si Ni Ni Si Ni Ni Si Ni Ni Si Ni Ni Si Ni Ni Si Ni Ni Si Ni", "substrate_atoms": 98, "positions_from_the_learned_potential_A": [[6.07, 3.62, 7.02], [2.38, 1.35, 7.02], [3.6, 6.93, 8.35], [7.28, 7.96, 8.35], [1.3, 3.71, 8.03], [4.98, 1.24, 8.02], [1.79, 0.66, 8.18], [5.48, 4.3, 8.17], [2.24, 9.16, 8.23], [5.93, 5.72, 8.23], [0.31, 0.71, 8.15], [4.0, 4.25, 8.14], [2.26, 1.34, 9.43], [5.95, 3.62, 9.42], [5.1, 8.53, 9.77], [1.42, 6.36, 9.77], [3.81, 2.97, 11.01], [0.12, 2.0, 11.01], [6.14, 5.85, 11.06], [2.45, 9.03, 11.06], [5.65, 9.16, 11.0], [1.96, 5.72, 11.0], [5.21, 0.65, 11.05], [1.52, 4.31, 11.04], [7.12, 9.06, 11.0], [3.44, 5.82, 11.0], [1.42, 6.43, 12.2], [5.1, 8.45, 12.19], [5.93, 3.48, 12.67], [2.24, 1.48, 12.67], [3.6, 6.96, 13.88], [7.29, 7.92, 13.88], [1.25, 4.07, 13.88], [4.94, 0.9, 13.88], [1.72, 0.79, 13.88], [5.41, 4.17, 13.88], [2.21, 9.32, 13.88], [5.9, 5.57, 13.88], [0.25, 0.83, 13.88], [3.93, 4.13, 13.88], [2.24, 1.48, 15.09], [5.93, 3.48, 15.09], [5.14, 8.44, 15.51], [1.45, 6.44, 15.51], [3.78, 2.96, 16.72], [0.09, 2.0, 16.72], [6.12, 5.86, 16.72], [2.44, 9.03, 16.72], [5.66, 9.13, 16.72], [1.97, 5.76, 16.72], [5.17, 0.61, 16.72], [1.48, 4.35, 16.72], [7.13, 9.09, 16.72], [3.44, 5.79, 16.72], [1.45, 6.44, 17.93], [5.14, 8.44, 17.93], [5.93, 3.48, 18.35], [2.24, 1.48, 18.35], [3.6, 6.96, 19.56], [7.29, 7.92, 19.56], [1.25, 4.07, 19.56], [4.94, 0.9, 19.56], [1.72, 0.79, 19.56], [5.41, 4.17, 19.56], [2.21, 9.32, 19.56], [5.9, 5.57, 19.56], [0.25, 0.83, 19.56], [3.93, 4.13, 19.56], [2.24, 1.48, 20.77], [5.93, 3.48, 20.77], [5.2, 8.46, 21.43], [1.48, 6.51, 21.35], [3.76, 2.94, 22.27], [0.09, 2.05, 22.34], [6.15, 5.91, 22.28], [2.47, 9.01, 22.35], [5.68, 9.21, 22.62], [2.02, 5.74, 22.5], [5.15, 0.68, 22.54], [1.45, 4.35, 22.45], [7.16, 9.23, 22.64], [3.49, 5.68, 22.44], [1.6, 6.37, 23.78], [5.17, 8.59, 23.86], [5.65, 3.57, 24.01], [1.94, 1.5, 24.3], [3.69, 7.11, 25.6], [7.36, 7.79, 25.38], [1.81, 3.96, 25.22], [5.45, 1.21, 25.48], [1.94, 0.55, 25.43], [5.65, 4.41, 25.22], [2.21, 9.11, 24.97], [5.86, 5.82, 24.9], [0.59, 0.6, 26.1], [4.32, 4.25, 25.91], [3.0, 0.98, 26.4], [6.75, 3.91, 26.1], [3.7, 7.23, 40.98], [5.54, 1.09, 40.51], [5.55, 8.68, 40.14], [3.7, 0.36, 39.34], [3.7, 8.06, 38.92], [5.55, 1.81, 38.23], [5.54, 9.27, 37.68], [3.7, 0.6, 37.04], [3.7, 7.85, 36.65], [5.54, 1.22, 35.81], [5.54, 8.49, 35.45], [3.7, 9.72, 34.79], [3.7, 7.23, 34.19], [5.54, 1.04, 33.52], [5.54, 8.66, 33.18], [3.7, 0.39, 32.33], [3.7, 8.03, 31.93], [5.54, 1.85, 31.32], [5.54, 9.27, 30.76], [3.69, 0.6, 30.06], [3.73, 7.83, 29.61], [5.54, 1.19, 28.91], [5.54, 8.69, 28.42], [3.54, 9.72, 27.94], [3.7, 2.27, 40.98], [5.54, 6.05, 40.51], [5.55, 3.72, 40.14], [3.7, 5.32, 39.34], [3.7, 3.09, 38.92], [5.55, 6.78, 38.23], [5.54, 4.3, 37.68], [3.7, 5.56, 37.04], [3.7, 2.89, 36.65], [5.54, 6.18, 35.81], [5.54, 3.53, 35.45], [3.7, 4.75, 34.79], [3.7, 2.27, 34.19], [5.54, 6.0, 33.52], [5.54, 3.71, 33.2], [3.7, 5.4, 32.3], [3.7, 3.1, 32.0], [5.54, 6.8, 31.28], [5.55, 4.33, 30.8], [3.72, 5.55, 29.98], [3.67, 2.87, 29.73], [5.54, 6.31, 28.8], [5.55, 3.45, 28.68], [3.85, 4.64, 27.9], [0.01, 7.23, 40.98], [1.86, 1.09, 40.51], [1.86, 8.68, 40.14], [0.01, 0.36, 39.34], [0.01, 8.06, 38.92], [1.86, 1.81, 38.23], [1.86, 9.27, 37.68], [0.01, 0.6, 37.04], [0.01, 7.85, 36.65], [1.86, 1.22, 35.81], [1.86, 8.49, 35.45], [0.01, 9.72, 34.79], [0.01, 7.23, 34.19], [1.86, 1.04, 33.52], [1.86, 8.66, 33.17], [0.01, 0.4, 32.32], [0.01, 8.03, 31.93], [1.86, 1.84, 31.34], [1.86, 9.26, 30.7], [0.03, 0.58, 30.05], [7.36, 7.84, 29.62], [1.85, 1.37, 28.9], [1.85, 8.35, 28.47], [0.16, 9.72, 27.92], [0.01, 2.27, 40.98], [1.86, 6.05, 40.51], [1.86, 3.72, 40.14], [0.01, 5.32, 39.34], [0.01, 3.09, 38.92], [1.86, 6.78, 38.23], [1.86, 4.3, 37.68], [0.01, 5.56, 37.04], [0.01, 2.89, 36.65], [1.86, 6.18, 35.81], [1.86, 3.53, 35.45], [0.01, 4.75, 34.79], [0.01, 2.27, 34.19], [1.86, 6.0, 33.52], [1.86, 3.72, 33.2], [0.01, 5.4, 32.31], [0.01, 3.1, 31.99], [1.86, 6.81, 31.25], [1.86, 4.34, 30.81], [7.38, 5.56, 29.99], [0.05, 2.85, 29.73], [1.86, 6.12, 28.8], [1.86, 3.73, 28.56], [7.25, 4.66, 27.92]], "relaxed_positions_A": [[6.07, 3.62, 7.02], [2.38, 1.35, 7.02], [3.6, 6.93, 8.35], [7.28, 7.96, 8.35], [1.3, 3.71, 8.03], [4.98, 1.24, 8.02], [1.79, 0.66, 8.18], [5.48, 4.3, 8.17], [2.24, 9.16, 8.23], [5.93, 5.72, 8.23], [0.31, 0.71, 8.15], [4.0, 4.25, 8.14], [2.26, 1.34, 9.43], [5.95, 3.62, 9.42], [5.1, 8.53, 9.77], [1.42, 6.36, 9.77], [3.81, 2.97, 11.01], [0.12, 2.0, 11.01], [6.14, 5.85, 11.06], [2.45, 9.03, 11.06], [5.65, 9.16, 11.0], [1.96, 5.72, 11.0], [5.21, 0.65, 11.05], [1.52, 4.31, 11.04], [7.12, 9.06, 11.0], [3.44, 5.82, 11.0], [1.42, 6.43, 12.2], [5.1, 8.45, 12.19], [5.93, 3.48, 12.67], [2.24, 1.48, 12.67], [3.6, 6.96, 13.88], [7.29, 7.92, 13.88], [1.25, 4.07, 13.88], [4.94, 0.9, 13.88], [1.72, 0.79, 13.88], [5.41, 4.17, 13.88], [2.21, 9.32, 13.88], [5.9, 5.57, 13.88], [0.25, 0.83, 13.88], [3.93, 4.13, 13.88], [2.24, 1.48, 15.09], [5.93, 3.48, 15.09], [5.14, 8.44, 15.51], [1.45, 6.44, 15.51], [3.78, 2.96, 16.72], [0.09, 2.0, 16.72], [6.12, 5.86, 16.72], [2.44, 9.03, 16.72], [5.66, 9.13, 16.72], [1.97, 5.76, 16.72], [5.17, 0.61, 16.72], [1.48, 4.35, 16.72], [7.13, 9.09, 16.72], [3.44, 5.79, 16.72], [1.45, 6.44, 17.93], [5.14, 8.44, 17.93], [5.93, 3.48, 18.35], [2.24, 1.48, 18.35], [3.6, 6.96, 19.56], [7.29, 7.92, 19.56], [1.25, 4.07, 19.56], [4.94, 0.9, 19.56], [1.72, 0.79, 19.56], [5.41, 4.17, 19.56], [2.21, 9.32, 19.56], [5.9, 5.57, 19.56], [0.25, 0.83, 19.56], [3.93, 4.13, 19.56], [2.24, 1.48, 20.77], [5.93, 3.48, 20.77], [5.18, 8.46, 21.32], [1.46, 6.48, 21.3], [3.76, 2.9, 22.34], [0.08, 2.06, 22.39], [6.16, 5.93, 22.28], [2.48, 8.98, 22.35], [5.7, 9.2, 22.51], [2.04, 5.72, 22.44], [5.18, 0.67, 22.46], [1.48, 4.34, 22.42], [7.18, 9.21, 22.47], [3.51, 5.68, 22.31], [1.66, 6.37, 23.72], [5.23, 8.55, 23.76], [5.67, 3.58, 23.99], [1.98, 1.47, 24.24], [3.74, 7.14, 25.63], [7.4, 7.77, 25.42], [1.81, 3.93, 25.25], [5.48, 1.25, 25.53], [1.96, 0.53, 25.38], [5.66, 4.44, 25.19], [2.22, 9.08, 24.91], [5.88, 5.84, 24.83], [0.61, 0.58, 26.02], [4.33, 4.31, 25.87], [3.01, 0.95, 26.35], [6.75, 3.96, 26.08], [3.7, 7.2, 41.03], [5.54, 1.06, 40.55], [5.54, 8.65, 40.19], [3.7, 0.33, 39.39], [3.7, 8.03, 38.96], [5.54, 1.78, 38.27], [5.54, 9.24, 37.73], [3.7, 0.57, 37.08], [3.7, 7.82, 36.7], [5.54, 1.19, 35.85], [5.54, 8.46, 35.5], [3.7, 9.68, 34.83], [3.7, 7.2, 34.23], [5.54, 1.01, 33.57], [5.54, 8.64, 33.22], [3.7, 0.4, 32.36], [3.69, 8.06, 31.96], [5.54, 1.86, 31.38], [5.54, 9.28, 30.77], [3.69, 0.63, 30.1], [3.72, 7.85, 29.65], [5.54, 1.21, 28.93], [5.54, 8.67, 28.44], [3.56, 9.75, 27.98], [3.7, 2.24, 41.03], [5.54, 6.02, 40.55], [5.54, 3.69, 40.19], [3.7, 5.29, 39.39], [3.7, 3.06, 38.96], [5.54, 6.74, 38.27], [5.54, 4.27, 37.73], [3.7, 5.53, 37.08], [3.7, 2.86, 36.7], [5.54, 6.15, 35.85], [5.54, 3.5, 35.5], [3.7, 4.72, 34.83], [3.7, 2.24, 34.23], [5.54, 5.97, 33.57], [5.54, 3.69, 33.25], [3.7, 5.41, 32.34], [3.7, 3.13, 32.02], [5.54, 6.83, 31.33], [5.55, 4.35, 30.83], [3.71, 5.57, 30.02], [3.68, 2.89, 29.77], [5.54, 6.29, 28.86], [5.54, 3.47, 28.69], [3.83, 4.65, 27.92], [0.01, 7.2, 41.03], [1.85, 1.06, 40.55], [1.86, 8.65, 40.19], [0.01, 0.33, 39.39], [0.01, 8.03, 38.96], [1.86, 1.78, 38.27], [1.85, 9.24, 37.73], [0.01, 0.57, 37.08], [0.01, 7.82, 36.7], [1.85, 1.19, 35.85], [1.85, 8.46, 35.5], [0.01, 9.68, 34.83], [0.01, 7.2, 34.23], [1.86, 1.01, 33.57], [1.85, 8.64, 33.21], [0.01, 0.4, 32.35], [0.02, 8.06, 31.96], [1.86, 1.85, 31.4], [1.86, 9.28, 30.73], [0.02, 0.61, 30.08], [7.36, 7.86, 29.65], [1.85, 1.38, 28.95], [1.85, 8.38, 28.48], [0.15, 9.76, 27.96], [0.01, 2.24, 41.03], [1.85, 6.02, 40.55], [1.86, 3.69, 40.19], [0.01, 5.29, 39.39], [0.01, 3.06, 38.96], [1.86, 6.74, 38.27], [1.85, 4.27, 37.73], [0.01, 5.53, 37.08], [0.01, 2.86, 36.7], [1.85, 6.15, 35.85], [1.85, 3.5, 35.5], [0.01, 4.72, 34.83], [0.01, 2.24, 34.23], [1.86, 5.97, 33.57], [1.85, 3.7, 33.25], [0.01, 5.41, 32.35], [0.01, 3.13, 32.02], [1.85, 6.82, 31.3], [1.85, 4.34, 30.83], [7.38, 5.59, 30.04], [0.04, 2.87, 29.76], [1.86, 6.14, 28.82], [1.86, 3.71, 28.59], [7.27, 4.68, 27.96]], "largest_force_eV_per_A": 0.073}, "run_times": ["structure search with the learned potential PET-MAD and D3 (194 atoms): 525 s on 16 vCPUs (AMD EPYC).", "r²SCAN+rVV10 potentials and edges of a bulk crystal in our DFT code (28 atoms): 11 s on 16 vCPUs (AMD EPYC).", "HSE06 band edges of a bulk crystal in our DFT code (28 atoms): 6 s on 60 vCPUs (AMD EPYC).", "r²SCAN+rVV10 relaxation of a slab in our DFT code, 7 runs (96 to 194 atoms): 65 to 1,089 s each on 16 vCPUs (AMD EPYC, Intel Xeon).", "r²SCAN+rVV10 single point of a slab in our DFT code, 7 runs (96 to 194 atoms): 84 to 1,014 s each on 16 vCPUs (Intel Xeon)."]}